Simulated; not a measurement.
{"material": "Fd-3m ZnGa₂O₄(110) on Ia-3 Mg₃P₂(110)", "family": "junctions of semiconductors and insulators", "design": {"substrate": "Mg3P2", "film": "ZnGa2O4", "fit": 1}, "method": "One abrupt interface between two stoichiometric slabs in vacuum, at 0 K, with the film strained to the substrate. Indices are on the axes of each space group's standard setting. Each crystal was relaxed beforehand in r²SCAN+rVV10 in VASP. The learned potential PET-MAD ranked its faces and endings, and with D3 chose the arrangement, and but for magnetic metals and some other magnets set the film's thinning and inner displacements and each slab's far face, which DFT holds as they are. r²SCAN+rVV10 in our DFT code (PAW, 480 eV, dipole correction) relaxed up to 6 Å on each side of the interface, and the same atoms of each slab alone, for up to three pairs of endings. The values are those of the pair with the highest work of separation less the cost of its two cuts, which is the potential's less what the bare slabs gain in DFT. Band edges are those of the unstrained bulk crystals in HSE06, plus any spin–orbit shift from r²SCAN in VASP, lined up by the atoms' potentials in each slab's middle, and followed to the interface along any field there.", "check_against_measurements": {"summary": "The valence offsets were compared with published measurements on 103 pairs, whatever face was measured, and the conduction offsets on 40, many of them derived from measured gaps. They were 0.91 and 0.93 eV off (root mean square). Half of the valence offsets were within 0.38 eV, but 19 missed by over 1 eV, and the worst by 3.9 eV. Sorted afterwards, those with a face that is said to be made neutral by a partly filled plane, or with a warning of a field, did no better than predicting no change, and those with a gap of over 6 eV were about 1.2 eV off. The work and the dipole are unchecked. About a fifth of the library was added after this comparison: most of its magnets, ordered alloys and semimetals, every crystal of over 24 atoms, and those with Pr, Nd or a noble gas.", "properties": {"valence offset": {"bar": "missed, with a mean error in a change of 0.92 eV, against a bar of 0.35 and 1.76 for predicting no change", "least_change_taken_as_resolved": "0.95 eV"}, "conduction offset": {"bar": "missed, with a mean error in a change of 0.70 eV, against a bar of 0.35 and 1.42 for predicting no change", "least_change_taken_as_resolved": "0.95 eV"}}}, "known_limit": "Our DFT code often warns that a k-mesh, which is shifted off Γ, lacks the crystal's symmetry. For 107 bulk crystals with that warning, the HSE06 gaps were within 0.1 eV of VASP's. Its effect on the slabs is untested.", "warnings": ["Only those faces of Mg₃P₂ that have small cells were tried, so it may have one of lower energy.", "Nothing tests how far the two crystals would react in time, or whether this interface could be grown. Other faces, endings or oxygen contents can give very different values."], "caution": "Some of these results are doubtful; see the notes after them.", "substrate": {"formula": "Mg3P2", "space_group": "Ia-3", "lattice_lengths_A": [11.969, 11.969, 11.969], "face": "(110)", "cells_in_the_ending": 1, "outer_planes_before_relaxing": "Mg₃P₃, Mg₃P at 0.5 Å, Mg₄P₃ at 2.3 Å, Mg₂P at 2.5 Å", "on_the_relaxed_bare_face": "each element's outermost atom lies at a depth of 0.0 Å for P and 0.2 Å for Mg", "hse06_gap_eV": 2.23, "r2scan_rvv10_gap_without_spin_orbit_coupling_eV": 1.91, "spin_orbit_coupling_included": false, "bare_ionisation_energy_eV": 5.45, "bare_electron_affinity_eV": 3.21}, "film": {"formula": "ZnGa2O4", "space_group": "Fd-3m", "lattice_lengths_A": [8.322, 8.322, 8.322], "face": "(110)", "cells_in_the_ending": 1, "outer_planes_before_relaxing": "GaO₂, Zn₂Ga₂O₄ at 1.6 Å, Ga₂O₄ at 3.1 Å (the cut goes through a plane of Ga₂O₄, and leaves it partly filled, with GaO₂)", "on_the_relaxed_bare_face": "each element's outermost atom lies at a depth of 0.0 Å for O, 0.4 Å for Ga and 1.4 Å for Zn", "note": "The lattice lengths are the unstrained crystal's, and the bare levels the strained film's.", "hse06_gap_eV": 4.42, "r2scan_rvv10_gap_without_spin_orbit_coupling_eV": 3.2, "spin_orbit_coupling_included": true, "bare_ionisation_energy_eV": 8.61, "bare_electron_affinity_eV": 4.19}, "fit": "2 cells of ZnGa₂O₄(110) on 1 of Mg₃P₂(110), with [1-12] along [1-1-1], in 101.3 Å² and 296 atoms; the film is strained by +1.7% and +1.7% in the plane and −1.1% along its normal", "values": {"valence_offset_eV": -1.78, "conduction_offset_eV": 0.41, "work_of_separation_J_per_m2": 2.08, "shortest_distance_across_A": 1.95, "interface_dipole_eV": 1.39, "alignment": "straddling (type I), with the lower conduction edge in Mg₃P₂ and the higher valence edge in Mg₃P₂"}, "standard_errors": {}, "definitions": {"valence_offset_eV": "The film's valence edge less the substrate's.", "conduction_offset_eV": "The film's conduction edge less the substrate's.", "work_of_separation_J_per_m2": "The energy to part the interface into two relaxed slabs, with the film still strained.", "shortest_distance_across_A": "The shortest distance between an atom of the substrate and one of the film.", "interface_dipole_eV": "How far joining raises the film's levels against the substrate's, from where a common vacuum level puts them."}, "search": ["the learned potential PET-MAD, with D3's dispersion, relaxed 32 placings of 2 pairs of endings, and has a work of separation of 2.10 J/m² for this one", "Mg₃P₂ ends, before relaxing and in one cell of its face, in Mg₃P₃, Mg₃P at 0.5 Å, Mg₄P₃ at 2.3 Å, Mg₂P at 2.5 Å", "ZnGa₂O₄ ends, before relaxing and in one cell of its face, in GaO₂, Zn₂Ga₂O₄ at 1.6 Å, Ga₂O₄ at 3.1 Å (the cut goes through a plane of Ga₂O₄, and leaves it partly filled, with GaO₂)"], "other_endings": ["in the same DFT with Mg₃P₂ ending in Mg₄P₃, Mg₂P at 0.4 Å, Mg₃P₃ at 2.2 Å, Mg₃P at 2.5 Å, which ranks 0.37 J/m² behind: valence offset −2.73 eV, conduction offset −0.54 eV, dipole +0.34 eV and work of separation 1.71 J/m², with a bare ionisation energy of 5.54 eV for Mg₃P₂ and O–Mg nearest across (its joined cell's furthest atom, of O, moved 1.22 Å; less sure, for a rearranged joined cell)"], "bonding": "shortest distance across 1.95 Å (O–Mg, the film's atom first); contacts within 1.17 times their covalent radii and 0.7 Å of both atoms' shortest: O–Mg 11.8 per nm² at 1.95–2.25 Å, Ga–P 5.9 per nm² at 2.24–2.59 Å, Zn–P 2.0 per nm² at 2.40–2.42 Å, Zn–Mg 1.0 per nm² at 2.68 Å, Ga–Mg 1.0 per nm² at 2.91 Å", "structure": {"cell_A": [[10.365, 0.0, 0.0], [-3.455, 9.772, 0.0], [0.0, 0.0, 53.76]], "symbols": "P Mg Mg Mg P P Mg Mg Mg P Mg Mg P Mg P P Mg P Mg Mg P Mg Mg Mg P P Mg Mg Mg P Mg Mg P Mg P P Mg P Mg Mg P Mg Mg Mg P P Mg Mg Mg P Mg Mg P Mg P P Mg P Mg Mg P Mg Mg Mg P P Mg Mg Mg P Mg Mg P Mg P P Mg P Mg Mg P Mg Mg Mg P P Mg Mg Mg P Mg Mg P Mg P P Mg P Mg Mg O Ga O Zn Zn Ga Ga O O O O O O Ga Ga O O Zn Zn Ga Ga O O O O O O Ga Ga O O Zn Zn Ga Ga O O O O O O Ga Ga O O Zn Zn Ga Ga O O O O O O Ga Ga O O Zn Zn Ga Ga O O O O O O Ga Ga O O Zn Zn Ga Ga O O O O O O Ga Ga O O Zn Zn Ga Ga O O O O O Ga O O Ga O Zn Zn Ga Ga O O O O O O Ga Ga O O Zn Zn Ga Ga O O O O O O Ga Ga O O Zn Zn Ga Ga O O O O O O Ga Ga O O Zn Zn Ga Ga O O O O O O Ga Ga O O Zn Zn Ga Ga O O O O O O Ga Ga O O Zn Zn Ga Ga O O O O O O Ga Ga O O Zn Zn Ga Ga O O O O O Ga O", "substrate_atoms": 100, "positions_from_the_learned_potential_A": [[1.97, 6.04, 6.66], [6.28, 9.11, 7.05], [5.91, 1.08, 6.95], [4.4, 5.84, 7.05], [4.92, 3.38, 6.93], [-1.82, 8.32, 6.85], [7.32, 3.67, 7.41], [2.37, 3.72, 7.31], [-0.38, 6.37, 7.19], [8.39, 1.4, 7.08], [-0.86, 9.65, 8.69], [2.41, 7.29, 8.79], [5.07, 7.51, 8.8], [-0.62, 2.53, 8.97], [-1.61, 4.9, 9.02], [1.68, 9.75, 9.06], [7.6, 7.21, 8.99], [1.86, 2.28, 9.27], [4.47, 2.45, 9.31], [7.69, 0.14, 9.31], [-1.57, 8.42, 10.98], [7.55, 3.7, 11.03], [4.53, 6.31, 11.0], [-0.59, 6.02, 11.11], [1.91, 6.34, 11.17], [8.79, 1.45, 11.17], [2.39, 3.88, 11.25], [0.93, 8.78, 11.31], [0.95, 0.95, 11.32], [5.03, 3.8, 11.36], [4.42, 9.77, 13.0], [-2.63, 7.52, 13.05], [8.47, 5.0, 13.07], [4.28, 2.16, 13.22], [5.18, 7.33, 13.27], [1.73, 2.44, 13.27], [-0.83, 2.73, 13.33], [1.89, 9.66, 13.47], [2.63, 7.14, 13.49], [5.94, 4.89, 13.55], [8.8, 1.11, 15.19], [2.49, 3.9, 15.25], [-0.97, 5.87, 15.25], [1.06, 1.01, 15.3], [-1.89, 8.32, 15.39], [5.02, 3.43, 15.39], [0.61, 8.66, 15.47], [5.85, 8.37, 15.53], [6.3, 1.2, 15.53], [1.56, 6.22, 15.59], [6.08, 4.79, 17.23], [9.31, 2.41, 17.28], [1.56, 2.56, 17.3], [2.85, 7.46, 17.45], [5.18, -0.0, 17.5], [-1.73, 4.89, 17.5], [4.06, 2.31, 17.56], [5.35, 7.21, 17.7], [-2.4, 7.36, 17.73], [0.83, 4.98, 17.78], [5.35, 3.55, 19.42], [0.61, 8.57, 19.48], [1.06, 1.4, 19.48], [6.3, 1.11, 19.54], [8.8, 1.45, 19.62], [1.89, 6.34, 19.62], [5.85, 8.76, 19.7], [7.88, 3.9, 19.76], [4.42, 5.87, 19.76], [-1.89, 8.67, 19.82], [0.9, 5.0, 21.5], [4.28, 2.67, 21.52], [5.03, 0.14, 21.52], [7.78, 7.05, 21.73], [1.74, 2.49, 21.68], [5.22, 7.23, 21.72], [2.65, 7.64, 21.77], [-1.57, 4.82, 21.89], [-0.81, 2.32, 21.9], [2.53, 0.08, 22.04], [1.86, 6.11, 23.57], [5.57, 8.7, 23.64], [6.0, 1.05, 23.64], [4.42, 5.9, 23.95], [4.98, 3.45, 23.93], [-1.82, 8.54, 24.04], [7.49, 3.83, 23.76], [2.29, 3.68, 23.87], [-0.42, 6.22, 24.66], [8.55, 1.38, 23.96], [0.42, 0.72, 25.06], [2.33, 7.01, 26.05], [4.88, 7.53, 25.76], [9.27, 3.08, 26.43], [7.97, 5.12, 25.84], [5.13, 0.01, 25.75], [7.31, 7.62, 26.12], [1.49, 2.65, 25.95], [3.9, 2.24, 25.89], [7.68, 0.24, 26.27], [-0.35, 7.53, 47.1], [-1.73, 8.52, 46.7], [-3.29, 9.61, 46.74], [0.77, 6.75, 45.74], [4.04, 0.77, 45.12], [0.62, 1.18, 45.36], [5.97, 8.74, 45.36], [7.59, 7.52, 45.39], [0.91, 4.78, 45.45], [2.32, 0.06, 45.39], [2.67, 7.27, 45.45], [-3.41, 9.7, 44.0], [1.6, 2.5, 44.29], [3.34, 8.59, 44.24], [-1.78, 8.55, 43.93], [-0.18, 7.42, 43.91], [1.76, 9.72, 43.92], [2.51, 1.85, 42.59], [9.34, 0.69, 42.51], [-0.88, 6.1, 42.57], [0.83, 8.52, 42.58], [2.53, 7.54, 42.59], [-0.89, 9.62, 42.55], [0.61, 4.83, 42.59], [-2.5, 7.35, 42.55], [1.75, 9.72, 41.26], [-0.15, 7.4, 41.26], [-1.79, 8.56, 41.13], [3.39, 8.56, 41.13], [1.58, 2.51, 41.0], [-3.44, 9.72, 41.0], [0.82, 6.71, 39.68], [4.23, 0.63, 39.67], [0.8, 1.23, 39.68], [5.98, 8.56, 39.68], [7.7, 7.52, 39.67], [0.81, 4.72, 39.67], [-1.1, 9.74, 39.68], [2.7, 7.38, 39.68], [6.93, 9.72, 38.35], [1.58, 2.51, 38.35], [3.39, 8.56, 38.22], [-1.79, 8.56, 38.22], [-0.15, 7.4, 38.09], [1.75, 9.72, 38.09], [2.55, 1.83, 36.77], [9.42, 0.63, 36.77], [-0.93, 6.12, 36.77], [0.8, 8.56, 36.77], [2.52, 7.52, 36.77], [-0.92, 9.6, 36.77], [0.62, 4.85, 36.77], [-2.48, 7.38, 36.77], [1.75, 9.72, 35.44], [-0.15, 7.4, 35.44], [-1.79, 8.56, 35.31], [3.39, 8.56, 35.31], [1.58, 2.51, 35.18], [-3.44, 9.72, 35.18], [0.82, 6.71, 33.86], [4.23, 0.63, 33.86], [0.8, 1.23, 33.86], [5.98, 8.56, 33.86], [7.7, 7.52, 33.86], [0.81, 4.72, 33.86], [-1.1, 9.74, 33.86], [2.7, 7.38, 33.86], [6.93, 9.72, 32.53], [1.58, 2.51, 32.53], [3.39, 8.56, 32.4], [-1.79, 8.56, 32.4], [-0.15, 7.4, 32.28], [1.75, 9.72, 32.27], [2.53, 1.84, 30.92], [9.41, 0.65, 31.01], [-0.94, 6.11, 30.99], [0.79, 8.57, 30.98], [2.5, 7.5, 30.94], [-0.89, 9.61, 30.91], [0.63, 4.84, 30.96], [-2.49, 7.39, 30.94], [1.77, 9.74, 29.63], [-0.18, 7.42, 29.67], [-1.73, 8.54, 29.43], [3.31, 8.49, 29.43], [1.75, 2.48, 29.19], [-3.28, 9.75, 29.43], [0.75, 6.64, 28.21], [4.55, 0.66, 28.0], [0.91, 1.18, 27.99], [5.99, 8.65, 28.28], [7.6, 7.52, 28.11], [0.69, 4.76, 28.19], [-0.92, 9.66, 27.8], [2.6, 7.33, 28.08], [6.76, 9.74, 26.77], [-0.35, 8.85, 26.07], [0.18, 7.1, 26.35], [6.56, 2.65, 47.1], [5.18, 3.63, 46.7], [3.62, 4.73, 46.74], [7.68, 1.86, 45.74], [7.5, 5.65, 45.12], [4.08, 6.06, 45.36], [2.52, 3.86, 45.36], [4.14, 2.63, 45.39], [4.37, 9.66, 45.45], [5.77, 4.95, 45.39], [-0.78, 2.38, 45.45], [3.5, 4.81, 44.0], [5.05, 7.38, 44.29], [-0.12, 3.71, 44.24], [5.13, 3.66, 43.93], [6.73, 2.53, 43.91], [-1.7, 4.83, 43.92], [5.97, 6.74, 42.59], [2.43, 5.57, 42.51], [6.03, 1.21, 42.57], [7.74, 3.63, 42.58], [-0.93, 2.65, 42.59], [6.02, 4.74, 42.55], [4.07, 9.71, 42.59], [4.41, 2.47, 42.55], [8.66, 4.83, 41.26], [6.76, 2.51, 41.26], [5.12, 3.67, 41.13], [-0.07, 3.67, 41.13], [5.03, 7.4, 41.0], [3.47, 4.83, 41.0], [7.73, 1.83, 39.68], [7.69, 5.52, 39.67], [4.25, 6.12, 39.68], [2.52, 3.67, 39.68], [4.25, 2.63, 39.67], [4.26, 9.6, 39.67], [5.81, 4.85, 39.68], [-0.76, 2.49, 39.68], [3.47, 4.83, 38.35], [5.03, 7.4, 38.35], [-0.07, 3.67, 38.22], [5.12, 3.67, 38.22], [6.76, 2.51, 38.09], [-1.71, 4.83, 38.09], [6.0, 6.71, 36.77], [2.51, 5.52, 36.77], [5.98, 1.23, 36.77], [7.71, 3.67, 36.77], [9.43, 2.63, 36.77], [5.99, 4.72, 36.77], [4.08, 9.74, 36.77], [4.43, 2.49, 36.77], [8.66, 4.83, 35.44], [6.76, 2.51, 35.44], [5.12, 3.67, 35.31], [-0.07, 3.67, 35.31], [5.03, 7.4, 35.18], [3.47, 4.83, 35.18], [7.73, 1.83, 33.86], [7.69, 5.52, 33.86], [4.25, 6.12, 33.86], [2.52, 3.67, 33.86], [4.25, 2.63, 33.86], [4.26, 9.6, 33.86], [5.81, 4.85, 33.86], [-0.76, 2.49, 33.86], [3.47, 4.83, 32.53], [5.03, 7.4, 32.53], [-0.07, 3.67, 32.4], [5.12, 3.67, 32.4], [6.76, 2.51, 32.28], [-1.71, 4.83, 32.27], [6.0, 6.7, 30.97], [2.51, 5.5, 30.94], [5.98, 1.23, 31.0], [7.68, 3.71, 31.0], [9.42, 2.63, 30.95], [5.95, 4.73, 30.95], [4.08, 9.72, 30.94], [4.41, 2.5, 30.9], [8.64, 4.81, 29.66], [6.71, 2.56, 29.7], [5.06, 3.68, 29.46], [-0.04, 3.66, 29.48], [5.01, 7.34, 29.32], [3.47, 4.77, 29.32], [7.96, 1.7, 28.61], [7.75, 5.58, 28.16], [4.2, 6.11, 27.96], [2.33, 3.96, 27.88], [4.63, 2.67, 27.68], [4.33, 9.59, 28.23], [5.84, 4.88, 28.09], [-0.67, 2.37, 28.2], [3.2, 5.16, 26.68], [6.2, 3.6, 26.71], [7.41, 2.2, 26.74]], "relaxed_positions_A": [[1.97, 6.04, 6.66], [6.28, 9.11, 7.05], [5.91, 1.08, 6.95], [4.4, 5.84, 7.05], [4.92, 3.38, 6.93], [-1.82, 8.32, 6.85], [7.32, 3.67, 7.41], [2.37, 3.72, 7.31], [-0.38, 6.37, 7.19], [8.39, 1.4, 7.08], [-0.86, 9.65, 8.69], [2.41, 7.29, 8.79], [5.07, 7.51, 8.8], [-0.62, 2.53, 8.97], [-1.61, 4.9, 9.02], [1.68, 9.75, 9.06], [7.6, 7.21, 8.99], [1.86, 2.28, 9.27], [4.47, 2.45, 9.31], [7.69, 0.14, 9.31], [-1.57, 8.42, 10.98], [7.55, 3.7, 11.03], [4.53, 6.31, 11.0], [-0.59, 6.02, 11.11], [1.91, 6.34, 11.17], [8.79, 1.45, 11.17], [2.39, 3.88, 11.25], [0.93, 8.78, 11.31], [0.95, 0.95, 11.32], [5.03, 3.8, 11.36], [4.42, 9.77, 13.0], [-2.63, 7.52, 13.05], [8.47, 5.0, 13.07], [4.28, 2.16, 13.22], [5.18, 7.33, 13.27], [1.73, 2.44, 13.27], [-0.83, 2.73, 13.33], [1.89, 9.66, 13.47], [2.63, 7.14, 13.49], [5.94, 4.89, 13.55], [8.8, 1.11, 15.19], [2.49, 3.9, 15.25], [-0.97, 5.87, 15.25], [1.06, 1.01, 15.3], [-1.89, 8.32, 15.39], [5.02, 3.43, 15.39], [0.61, 8.66, 15.47], [5.85, 8.37, 15.53], [6.3, 1.2, 15.53], [1.56, 6.22, 15.59], [6.08, 4.79, 17.23], [9.31, 2.41, 17.28], [1.56, 2.56, 17.3], [2.85, 7.46, 17.45], [5.18, 0.0, 17.5], [-1.73, 4.89, 17.5], [4.06, 2.31, 17.56], [5.35, 7.21, 17.7], [-2.4, 7.36, 17.73], [0.83, 4.98, 17.78], [5.35, 3.55, 19.42], [0.61, 8.57, 19.48], [1.06, 1.4, 19.48], [6.3, 1.11, 19.54], [8.8, 1.45, 19.62], [1.89, 6.34, 19.62], [5.85, 8.76, 19.7], [7.88, 3.9, 19.76], [4.42, 5.87, 19.76], [-1.89, 8.67, 19.82], [0.95, 4.98, 21.49], [4.29, 2.65, 21.51], [5.04, 0.16, 21.55], [7.8, 7.07, 21.76], [1.77, 2.49, 21.72], [5.23, 7.23, 21.71], [2.66, 7.65, 21.76], [-1.52, 4.82, 21.86], [-0.79, 2.31, 21.9], [2.53, 0.07, 22.06], [1.9, 6.1, 23.56], [5.55, 8.7, 23.64], [5.94, 1.03, 23.74], [4.43, 5.93, 23.88], [5.08, 3.51, 24.12], [-1.82, 8.53, 24.07], [7.61, 3.83, 23.74], [2.27, 3.67, 23.94], [-0.36, 6.31, 24.6], [8.51, 1.36, 23.94], [0.37, 0.7, 25.08], [2.34, 6.84, 26.11], [4.83, 7.51, 25.75], [9.3, 3.09, 26.48], [8.14, 5.2, 25.84], [5.04, 0.19, 25.92], [7.27, 7.62, 26.15], [1.43, 2.62, 26.0], [3.88, 2.41, 26.11], [7.61, 0.23, 26.27], [-0.41, 7.48, 47.13], [-1.8, 8.46, 46.73], [-3.35, 9.56, 46.77], [0.71, 6.69, 45.78], [3.98, 0.71, 45.16], [0.56, 1.12, 45.39], [5.91, 8.68, 45.39], [7.53, 7.46, 45.42], [0.85, 4.72, 45.48], [2.25, 0.01, 45.42], [2.61, 7.21, 45.48], [-3.47, 9.64, 44.03], [1.54, 2.44, 44.32], [3.28, 8.54, 44.27], [-1.85, 8.49, 43.96], [-0.24, 7.36, 43.94], [1.69, 9.66, 43.95], [2.45, 1.79, 42.62], [9.27, 0.63, 42.54], [-0.95, 6.04, 42.6], [0.76, 8.46, 42.61], [2.47, 7.48, 42.62], [-0.95, 9.57, 42.58], [0.55, 4.77, 42.62], [-2.56, 7.3, 42.58], [1.68, 9.66, 41.29], [-0.21, 7.34, 41.29], [-1.85, 8.5, 41.16], [3.33, 8.5, 41.16], [1.52, 2.46, 41.03], [-3.5, 9.66, 41.03], [0.76, 6.66, 39.71], [4.17, 0.58, 39.71], [0.74, 1.17, 39.71], [5.92, 8.5, 39.71], [7.64, 7.46, 39.71], [0.74, 4.66, 39.71], [-1.16, 9.68, 39.71], [2.64, 7.32, 39.71], [6.87, 9.66, 38.38], [1.52, 2.46, 38.38], [3.33, 8.5, 38.25], [-1.85, 8.5, 38.25], [-0.21, 7.34, 38.12], [1.68, 9.66, 38.12], [2.48, 1.77, 36.8], [9.35, 0.58, 36.8], [-0.99, 6.06, 36.8], [0.74, 8.5, 36.8], [2.46, 7.46, 36.8], [-0.98, 9.55, 36.8], [0.56, 4.79, 36.8], [-2.54, 7.32, 36.8], [1.68, 9.66, 35.47], [-0.21, 7.34, 35.47], [-1.85, 8.5, 35.34], [3.33, 8.5, 35.34], [1.52, 2.46, 35.22], [-3.5, 9.66, 35.21], [0.76, 6.66, 33.89], [4.17, 0.58, 33.89], [0.74, 1.17, 33.89], [5.92, 8.5, 33.89], [7.64, 7.46, 33.89], [0.74, 4.66, 33.89], [-1.16, 9.68, 33.89], [2.64, 7.32, 33.89], [6.87, 9.66, 32.56], [1.52, 2.46, 32.56], [3.33, 8.5, 32.43], [-1.85, 8.5, 32.43], [-0.21, 7.34, 32.31], [1.68, 9.66, 32.31], [2.49, 1.77, 30.95], [9.36, 0.59, 31.01], [-0.99, 6.05, 31.01], [0.73, 8.5, 31.0], [2.45, 7.47, 30.98], [-0.96, 9.54, 30.95], [0.57, 4.79, 31.02], [-2.54, 7.32, 30.98], [1.69, 9.66, 29.68], [-0.24, 7.34, 29.68], [-1.81, 8.48, 29.44], [3.26, 8.46, 29.43], [1.59, 2.41, 29.32], [-3.37, 9.69, 29.46], [0.72, 6.56, 28.23], [4.29, 0.64, 28.16], [0.81, 1.13, 28.03], [5.93, 8.62, 28.27], [7.53, 7.46, 28.12], [0.72, 4.67, 28.25], [-1.03, 9.56, 27.88], [2.59, 7.26, 28.12], [6.7, 9.69, 26.8], [-0.33, 8.82, 26.13], [0.27, 7.06, 26.35], [6.5, 2.59, 47.13], [5.11, 3.58, 46.73], [3.56, 4.67, 46.77], [7.62, 1.8, 45.78], [7.43, 5.6, 45.16], [4.01, 6.01, 45.39], [2.45, 3.8, 45.39], [4.08, 2.57, 45.42], [4.31, 9.61, 45.48], [5.71, 4.89, 45.42], [-0.84, 2.33, 45.48], [3.44, 4.76, 44.03], [4.99, 7.32, 44.32], [-0.18, 3.65, 44.27], [5.06, 3.61, 43.96], [6.67, 2.47, 43.94], [-1.76, 4.77, 43.95], [5.9, 6.68, 42.62], [2.36, 5.52, 42.54], [5.96, 1.16, 42.6], [7.67, 3.58, 42.61], [-0.99, 2.59, 42.62], [5.96, 4.68, 42.58], [4.0, 9.66, 42.62], [4.35, 2.41, 42.58], [8.59, 4.77, 41.29], [6.7, 2.46, 41.29], [5.06, 3.62, 41.16], [-0.13, 3.62, 41.16], [4.97, 7.34, 41.03], [3.41, 4.77, 41.03], [7.67, 1.77, 39.71], [7.63, 5.46, 39.71], [4.19, 6.06, 39.71], [2.46, 3.62, 39.71], [4.19, 2.57, 39.71], [4.2, 9.55, 39.71], [5.75, 4.79, 39.71], [-0.82, 2.44, 39.71], [3.41, 4.77, 38.38], [4.97, 7.34, 38.38], [-0.13, 3.62, 38.25], [5.06, 3.62, 38.25], [6.7, 2.46, 38.12], [-1.77, 4.77, 38.12], [5.94, 6.66, 36.8], [2.44, 5.46, 36.8], [5.92, 1.17, 36.8], [7.64, 3.62, 36.8], [9.37, 2.57, 36.8], [5.93, 4.66, 36.8], [4.02, 9.68, 36.8], [4.37, 2.44, 36.8], [8.59, 4.77, 35.47], [6.7, 2.46, 35.47], [5.06, 3.62, 35.34], [-0.13, 3.62, 35.34], [4.97, 7.34, 35.22], [3.41, 4.77, 35.21], [7.67, 1.77, 33.89], [7.63, 5.46, 33.89], [4.19, 6.06, 33.89], [2.46, 3.62, 33.89], [4.19, 2.57, 33.89], [4.2, 9.55, 33.89], [5.75, 4.79, 33.89], [-0.82, 2.44, 33.89], [3.41, 4.77, 32.56], [4.97, 7.34, 32.56], [-0.13, 3.62, 32.43], [5.06, 3.62, 32.43], [6.7, 2.46, 32.31], [-1.77, 4.77, 32.31], [5.94, 6.65, 30.97], [2.44, 5.47, 30.98], [5.91, 1.17, 31.03], [7.62, 3.65, 31.01], [9.35, 2.57, 31.0], [5.92, 4.67, 30.97], [4.02, 9.67, 30.98], [4.36, 2.43, 30.99], [8.59, 4.76, 29.69], [6.63, 2.49, 29.74], [5.0, 3.59, 29.47], [-0.08, 3.58, 29.53], [4.97, 7.29, 29.31], [3.46, 4.79, 29.43], [7.81, 1.72, 28.53], [7.68, 5.52, 28.19], [4.17, 6.01, 28.04], [2.38, 3.81, 28.04], [4.1, 2.6, 28.06], [4.29, 9.58, 28.22], [5.8, 4.73, 27.98], [-0.76, 2.32, 28.24], [3.19, 5.02, 26.76], [6.34, 3.83, 26.36], [7.33, 2.28, 26.69]], "largest_force_eV_per_A": 0.077}, "notes_on_the_results": {"warnings": ["ZnGa₂O₄'s bare levels, and so the dipole, are those of its partly filled plane, and may be far from a real surface's. So may the line-up, where the crystals hardly bond.", "The joined cell has rearranged, moving an atom of Mg in Mg₃P₂ by 2.5 Å and an atom of Ga in ZnGa₂O₄ by 1.6 Å, and another search could end elsewhere.", "The crystals have begun to react or mix, and the values include that. These atoms have lost at least half of their shortest bonds to their own crystal, and are bonded to the other: 2 Ga of ZnGa₂O₄ (from O to P)."]}, "run_times": ["structure search with the learned potential PET-MAD and D3 (296 atoms): 1,388 s on 16 vCPUs (Intel Xeon).", "r²SCAN+rVV10 potentials and edges of a bulk crystal in our DFT code, 2 runs (14 to 40 atoms): 4 to 16 s each on 16 vCPUs (AMD EPYC, Intel Xeon).", "HSE06 band edges of a bulk crystal in our DFT code, 2 runs (14 to 40 atoms): 18 to 53 s each on 16 vCPUs (Intel Xeon).", "r²SCAN+rVV10 relaxation of a slab in our DFT code, 5 runs (100 to 296 atoms): 29 to 1,596 s each on 16 vCPUs (AMD EPYC, Intel Xeon).", "r²SCAN+rVV10 single point of a slab in our DFT code, 5 runs (100 to 296 atoms): 27 to 486 s each on 16 vCPUs (AMD EPYC, Intel Xeon)."]}